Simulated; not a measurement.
{"material": "Fm-3m Rb₂SnCl₆(100) on Fm-3m RbCl(100)", "family": "junctions of semiconductors and insulators", "design": {"substrate": "RbCl", "film": "Rb2SnCl6", "fit": 1}, "method": "One abrupt interface between two stoichiometric slabs in vacuum, at 0 K, with the film strained to the substrate. Indices are on the axes of each space group's standard setting. Each crystal was relaxed beforehand in r²SCAN+rVV10 in VASP. The learned potential PET-MAD ranked its faces and endings, and with D3 chose the arrangement, and but for magnetic metals and some other magnets set the film's thinning and inner displacements and each slab's far face, which DFT holds as they are. r²SCAN+rVV10 in our DFT code (PAW, 480 eV, dipole correction) relaxed up to 6 Å on each side of the interface, and the same atoms of each slab alone, for up to three pairs of endings. The values are those of the pair with the highest work of separation less the cost of its two cuts, which is the potential's less what the bare slabs gain in DFT. Band edges are those of the unstrained bulk crystals in HSE06, plus any spin–orbit shift from r²SCAN in VASP, lined up by the atoms' potentials in each slab's middle, and followed to the interface along any field there.", "check_against_measurements": {"summary": "The valence offsets were compared with published measurements on 103 pairs, whatever face was measured, and the conduction offsets on 40, many of them derived from measured gaps. They were 0.91 and 0.93 eV off (root mean square). Half of the valence offsets were within 0.38 eV, but 19 missed by over 1 eV, and the worst by 3.9 eV. Sorted afterwards, those with a face that is said to be made neutral by a partly filled plane, or with a warning of a field, did no better than predicting no change, and those with a gap of over 6 eV were about 1.2 eV off. The work and the dipole are unchecked. About a fifth of the library was added after this comparison: most of its magnets, ordered alloys and semimetals, every crystal of over 24 atoms, and those with Pr, Nd or a noble gas.", "properties": {"valence offset": {"bar": "missed, with a mean error in a change of 0.92 eV, against a bar of 0.35 and 1.76 for predicting no change", "least_change_taken_as_resolved": "0.95 eV"}, "conduction offset": {"bar": "missed, with a mean error in a change of 0.70 eV, against a bar of 0.35 and 1.42 for predicting no change", "least_change_taken_as_resolved": "0.95 eV"}}}, "known_limit": "Our DFT code often warns that a k-mesh, which is shifted off Γ, lacks the crystal's symmetry. For 107 bulk crystals with that warning, the HSE06 gaps were within 0.1 eV of VASP's. Its effect on the slabs is untested.", "warnings": ["Nothing tests how far the two crystals would react in time, or whether this interface could be grown. Other faces, endings or oxygen contents can give very different values."], "caution": "Some of these results are doubtful; see the notes after them.", "substrate": {"formula": "RbCl", "space_group": "Fm-3m", "lattice_lengths_A": [6.553, 6.553, 6.553], "face": "(100)", "cells_in_the_ending": 1, "outer_planes_before_relaxing": "RbCl, RbCl at 3.3 Å", "on_the_relaxed_bare_face": "each element's outermost atom lies at a depth of 0.0 Å for Cl and 0.0 Å for Rb", "hse06_gap_eV": 6.29, "r2scan_rvv10_gap_without_spin_orbit_coupling_eV": 5.52, "spin_orbit_coupling_included": true, "bare_ionisation_energy_eV": 6.94, "bare_electron_affinity_eV": 0.65}, "film": {"formula": "Rb2SnCl6", "space_group": "Fm-3m", "lattice_lengths_A": [10.023, 10.023, 10.023], "face": "(100)", "cells_in_the_ending": 1, "outer_planes_before_relaxing": "RbCl, SnCl₄ at 2.5 Å (the cut goes through a plane of Rb₂Cl₂, and leaves it partly filled, with RbCl)", "on_the_relaxed_bare_face": "each element's outermost atom lies at a depth of 0.0 Å for Cl, 0.5 Å for Rb and 2.5 Å for Sn", "note": "The lattice lengths are the unstrained crystal's, and the bare levels the strained film's.", "hse06_gap_eV": 3.78, "r2scan_rvv10_gap_without_spin_orbit_coupling_eV": 2.93, "spin_orbit_coupling_included": true, "bare_ionisation_energy_eV": 6.87, "bare_electron_affinity_eV": 3.1}, "fit": "2 cells of Rb₂SnCl₆(100) on 5 of RbCl(100), with [010] along [01-3], in 107.4 Å² and 132 atoms; the film is strained by +3.4% and +3.4% in the plane and −3.0% along its normal", "values": {"valence_offset_eV": -0.02, "conduction_offset_eV": -2.54, "work_of_separation_J_per_m2": 0.15, "shortest_distance_across_A": 3.32, "interface_dipole_eV": -0.09, "alignment": "between types I and II, as the two valence edges are nearly level"}, "standard_errors": {}, "definitions": {"valence_offset_eV": "The film's valence edge less the substrate's.", "conduction_offset_eV": "The film's conduction edge less the substrate's.", "work_of_separation_J_per_m2": "The energy to part the interface into two relaxed slabs, with the film still strained.", "shortest_distance_across_A": "The shortest distance between an atom of the substrate and one of the film.", "interface_dipole_eV": "How far joining raises the film's levels against the substrate's, from where a common vacuum level puts them."}, "search": ["the learned potential PET-MAD, with D3's dispersion, relaxed 32 placings, and has a work of separation of 0.16 J/m² for this one", "RbCl ends, before relaxing and in one cell of its face, in RbCl, RbCl at 3.3 Å", "Rb₂SnCl₆ ends, before relaxing and in one cell of its face, in RbCl, SnCl₄ at 2.5 Å (the cut goes through a plane of Rb₂Cl₂, and leaves it partly filled, with RbCl)"], "other_endings": [], "bonding": "shortest distance across 3.32 Å (Rb–Cl, the film's atom first); contacts within 1.17 times their covalent radii and 0.7 Å of both atoms' shortest: Rb–Cl 1.9 per nm² at 3.32–3.33 Å, Cl–Rb 3.7 per nm² at 3.46–3.52 Å, Rb–Rb 1.9 per nm² at 3.84–3.87 Å", "structure": {"cell_A": [[4.634, 9.268, 0.0], [-9.268, 4.634, 0.0], [0.0, 0.0, 51.84]], "symbols": "Rb Cl Rb Cl Rb Cl Rb Cl Rb Cl Rb Cl Rb Cl Rb Cl Rb Cl Rb Cl Rb Cl Rb Cl Rb Cl Rb Cl Rb Cl Rb Cl Rb Cl Rb Cl Rb Cl Rb Cl Rb Cl Rb Cl Rb Cl Rb Cl Rb Cl Rb Cl Rb Cl Rb Cl Rb Cl Rb Cl Rb Cl Sn Cl Cl Cl Cl Cl Rb Rb Cl Sn Cl Cl Cl Cl Cl Rb Rb Cl Sn Cl Cl Cl Cl Cl Rb Rb Cl Sn Cl Cl Cl Cl Cl Rb Rb Cl Sn Cl Cl Cl Cl Cl Rb Rb Cl Sn Cl Cl Cl Cl Cl Rb Rb Cl Sn Cl Cl Cl Cl Cl Rb Rb Cl Sn Cl Cl Cl Cl Cl Rb", "substrate_atoms": 60, "positions_from_the_learned_potential_A": [[-2.32, 6.95, 6.57], [-4.64, 4.64, 6.57], [-4.63, 4.64, 9.83], [-2.31, 6.96, 9.82], [-2.32, 6.95, 13.11], [-4.63, 4.63, 13.11], [-4.63, 4.63, 16.39], [-2.32, 6.95, 16.39], [-2.31, 6.94, 19.75], [-4.62, 4.61, 19.63], [-4.47, 4.43, 22.84], [-2.3, 6.93, 23.03], [-2.32, 11.59, 6.57], [-4.64, 9.27, 6.57], [-4.63, 9.28, 9.83], [-2.31, 11.59, 9.82], [-2.32, 11.58, 13.11], [-4.63, 9.27, 13.11], [-4.63, 9.27, 16.39], [-2.32, 11.58, 16.39], [-2.34, 11.57, 19.62], [-4.65, 9.25, 19.75], [-4.66, 9.31, 23.18], [-2.42, 11.63, 22.78], [-6.95, 6.95, 6.57], [-0.0, 0.0, 6.57], [-9.26, 4.64, 9.83], [-6.95, 6.96, 9.82], [-6.95, 6.95, 13.11], [0.0, 0.0, 13.11], [0.0, 0.0, 16.39], [-6.95, 6.95, 16.39], [-6.93, 6.92, 19.73], [-4.63, 13.89, 19.61], [-4.62, 13.88, 22.84], [-6.79, 6.73, 23.01], [2.31, 6.95, 6.57], [-0.0, 4.64, 6.57], [0.01, 4.64, 9.83], [2.32, 6.96, 9.82], [2.32, 6.95, 13.11], [0.0, 4.63, 13.11], [0.0, 4.63, 16.39], [2.32, 6.95, 16.39], [2.31, 6.95, 19.73], [0.03, 4.63, 19.74], [0.06, 4.54, 23.17], [2.19, 7.12, 23.01], [-2.32, 2.32, 6.57], [-0.0, 9.27, 6.57], [0.01, 9.28, 9.83], [-2.31, 2.32, 9.82], [-2.32, 2.32, 13.11], [0.0, 9.27, 13.11], [0.0, 9.27, 16.39], [-2.32, 2.32, 16.39], [-2.28, 2.3, 19.61], [-0.01, 9.27, 19.63], [-0.13, 9.43, 22.86], [-2.18, 2.24, 22.77], [-3.44, 10.37, 44.79], [-4.59, 13.84, 45.27], [-4.6, 13.85, 42.82], [-8.15, 6.78, 42.8], [-5.68, 11.64, 42.79], [-2.41, 12.74, 42.79], [2.48, 10.32, 42.8], [-4.6, 13.85, 40.38], [-5.76, 5.74, 40.39], [-3.44, 10.37, 40.28], [0.04, 11.53, 40.33], [0.04, 11.53, 37.89], [-5.82, 11.42, 37.89], [-8.0, 7.01, 37.89], [2.25, 10.45, 37.89], [-2.17, 12.62, 37.89], [0.04, 11.53, 35.46], [-3.44, 10.37, 35.46], [-5.75, 5.74, 35.46], [-4.59, 13.85, 35.46], [-4.59, 13.85, 33.03], [-8.14, 6.79, 33.03], [-5.68, 11.64, 33.03], [-2.39, 12.76, 33.03], [2.47, 10.3, 33.03], [-4.6, 13.85, 30.59], [-5.75, 5.72, 30.66], [-3.4, 10.36, 30.56], [0.05, 11.53, 30.51], [0.04, 11.54, 28.08], [-5.77, 11.38, 28.18], [-8.06, 7.05, 28.18], [-2.38, 1.21, 28.07], [-2.18, 12.6, 28.1], [0.02, 11.56, 25.61], [-5.94, 5.8, 26.11], [-1.12, 3.42, 44.79], [-2.28, 6.89, 45.27], [-2.28, 6.89, 42.82], [-1.2, 9.1, 42.8], [-3.36, 4.69, 42.79], [-0.09, 5.79, 42.79], [-4.47, 8.0, 42.8], [-2.28, 6.9, 40.38], [1.2, 8.06, 40.39], [-1.12, 3.42, 40.28], [-6.91, 9.21, 40.33], [-6.91, 9.22, 37.89], [-3.51, 4.47, 37.89], [-1.05, 9.33, 37.89], [-4.7, 8.13, 37.89], [0.15, 5.67, 37.89], [-6.91, 9.22, 35.46], [-1.12, 3.42, 35.46], [1.2, 8.06, 35.46], [-2.28, 6.9, 35.46], [-2.28, 6.9, 33.03], [-1.19, 9.11, 33.03], [-3.36, 4.69, 33.03], [-0.07, 5.81, 33.03], [-4.48, 7.99, 33.03], [-2.28, 6.9, 30.59], [1.2, 8.08, 30.66], [-1.16, 3.43, 30.56], [-6.9, 9.21, 30.61], [-6.92, 9.21, 28.2], [-3.57, 4.49, 28.07], [-1.0, 9.31, 28.06], [-4.74, 8.08, 28.13], [0.18, 5.72, 28.17], [-6.93, 9.23, 25.72], [1.36, 7.98, 26.12]], "relaxed_positions_A": [[-2.32, 6.95, 6.57], [-4.64, 4.64, 6.57], [-4.63, 4.64, 9.83], [-2.31, 6.96, 9.82], [-2.32, 6.95, 13.11], [-4.63, 4.63, 13.11], [-4.63, 4.63, 16.39], [-2.32, 6.95, 16.39], [-2.31, 6.94, 19.73], [-4.61, 4.61, 19.63], [-4.47, 4.44, 22.82], [-2.3, 6.93, 23.04], [-2.32, 11.59, 6.57], [-4.64, 9.27, 6.57], [-4.63, 9.28, 9.83], [-2.31, 11.59, 9.82], [-2.32, 11.58, 13.11], [-4.63, 9.27, 13.11], [-4.63, 9.27, 16.39], [-2.32, 11.58, 16.39], [-2.34, 11.57, 19.6], [-4.65, 9.25, 19.76], [-4.65, 9.3, 23.14], [-2.4, 11.64, 22.78], [-6.95, 6.95, 6.57], [-0.0, 0.0, 6.57], [-9.26, 4.64, 9.83], [-6.95, 6.96, 9.82], [-6.95, 6.95, 13.11], [0.0, 0.0, 13.11], [0.0, 0.0, 16.39], [-6.95, 6.95, 16.39], [-6.93, 6.93, 19.71], [-4.63, 13.89, 19.62], [-4.62, 13.88, 22.85], [-6.79, 6.74, 23.02], [2.31, 6.95, 6.57], [-0.0, 4.64, 6.57], [0.01, 4.64, 9.83], [2.32, 6.96, 9.82], [2.32, 6.95, 13.11], [0.0, 4.63, 13.11], [0.0, 4.63, 16.39], [2.32, 6.95, 16.39], [2.31, 6.95, 19.71], [0.03, 4.62, 19.76], [0.05, 4.55, 23.13], [2.19, 7.11, 23.03], [-2.32, 2.32, 6.57], [-0.0, 9.27, 6.57], [0.01, 9.28, 9.83], [-2.31, 2.32, 9.82], [-2.32, 2.32, 13.11], [0.0, 9.27, 13.11], [0.0, 9.27, 16.39], [-2.32, 2.32, 16.39], [-2.28, 2.31, 19.6], [-0.0, 9.27, 19.63], [-0.13, 9.42, 22.84], [-2.2, 2.22, 22.77], [-3.44, 10.38, 44.75], [-4.6, 13.85, 45.23], [-4.6, 13.85, 42.78], [-8.15, 6.78, 42.75], [-5.68, 11.65, 42.74], [-2.41, 12.74, 42.75], [2.48, 10.32, 42.75], [-4.6, 13.86, 40.34], [-5.76, 5.74, 40.34], [-3.44, 10.37, 40.23], [0.04, 11.53, 40.28], [0.04, 11.54, 37.85], [-5.83, 11.43, 37.84], [-8.0, 7.01, 37.84], [2.24, 10.45, 37.84], [-2.17, 12.62, 37.84], [0.04, 11.54, 35.42], [-3.44, 10.38, 35.42], [-5.76, 5.74, 35.41], [-4.6, 13.85, 35.41], [-4.6, 13.85, 32.99], [-8.14, 6.79, 32.98], [-5.68, 11.64, 32.98], [-2.39, 12.77, 32.98], [2.46, 10.31, 32.98], [-4.6, 13.85, 30.56], [-5.75, 5.71, 30.61], [-3.4, 10.37, 30.52], [0.04, 11.53, 30.5], [0.03, 11.54, 28.06], [-5.79, 11.4, 28.21], [-8.04, 7.04, 28.22], [-2.39, 1.19, 28.09], [-2.17, 12.62, 28.11], [0.02, 11.55, 25.61], [-5.92, 5.82, 26.1], [-1.12, 3.43, 44.75], [-2.28, 6.9, 45.23], [-2.28, 6.9, 42.78], [-1.2, 9.1, 42.75], [-3.36, 4.7, 42.74], [-0.09, 5.79, 42.75], [-4.47, 8.01, 42.75], [-2.28, 6.91, 40.34], [1.19, 8.06, 40.34], [-1.12, 3.42, 40.23], [-6.91, 9.22, 40.28], [-6.91, 9.22, 37.85], [-3.51, 4.47, 37.84], [-1.05, 9.33, 37.84], [-4.71, 8.13, 37.84], [0.15, 5.67, 37.84], [-6.92, 9.22, 35.42], [-1.12, 3.43, 35.42], [1.2, 8.06, 35.41], [-2.28, 6.9, 35.41], [-2.28, 6.9, 32.99], [-1.19, 9.11, 32.98], [-3.37, 4.69, 32.98], [-0.07, 5.81, 32.98], [-4.49, 7.99, 32.98], [-2.28, 6.9, 30.55], [1.2, 8.09, 30.61], [-1.17, 3.43, 30.52], [-6.9, 9.22, 30.63], [-6.92, 9.22, 28.21], [-3.55, 4.49, 28.08], [-1.02, 9.32, 28.08], [-4.74, 8.09, 28.17], [0.18, 5.71, 28.2], [-6.93, 9.22, 25.74], [1.33, 7.96, 26.11]], "largest_force_eV_per_A": 0.032}, "notes_on_the_results": {"warnings": ["Rb₂SnCl₆'s bare levels, and so the dipole, are those of its partly filled plane, and may be far from a real surface's. So may the line-up, where the crystals hardly bond."]}, "run_times": ["structure search with the learned potential PET-MAD and D3 (132 atoms): 266 s on 16 vCPUs (AMD EPYC).", "r²SCAN+rVV10 potentials and edges of a bulk crystal in our DFT code, 2 runs (2 to 9 atoms): 4 to 10 s each on 16 vCPUs (AMD EPYC).", "HSE06 band edges of a bulk crystal in our DFT code, 2 runs (2 to 9 atoms): 5 to 7 s each on 16 vCPUs (AMD EPYC).", "r²SCAN+rVV10 relaxation of a slab in our DFT code, 3 runs (60 to 132 atoms): 39 to 258 s each on 16 vCPUs (Intel Xeon).", "r²SCAN+rVV10 single point of a slab in our DFT code, 3 runs (60 to 132 atoms): 36 to 59 s each on 16 vCPUs (AMD EPYC, Intel Xeon)."]}